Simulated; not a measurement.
{"series": "Adsorption of the compounds MCl3 on Si(100)-(2×1), with one OH and one H on each dimer, and every OH on the same side of the row, beyond DFT", "what_changes": "the central atom M", "about": "These values are gathered from the members' own records, and the series may have further members that aren't given here. A pair of members is compared in the methods that have both. The methods disagree on it if two put it in opposite orders, each by more than any stated margin, and it's otherwise too close to tell if one is within that margin. Signs are counted likewise. A percentage is null where the mean size is within the margin. Agreement between methods doesn't show that they're right.", "quantities": [{"quantity": "adsorption energy, in eV", "methods_and_checks": ["Plane-wave PAW DFT, with one adsorbate in a periodic slab's cell. A learned potential proposed the poses, r²SCAN+rVV10 relaxed the best, and the other functionals took its lowest structure, which they relaxed again on metals and left as it was elsewhere, so another form may be lower in them. Each value is for the lowest structure found in which the adsorbate stays whole, counted from the clean slab and the free adsorbate, and is negative for binding. A member that reacted in every start, or in effect in its lowest structure, is missing. Reactions weren't searched for and no barrier was calculated, so a member with no remark on a lower product may be only metastable too. Members can also differ in their cell, as each one's coverage shows, and unlike surfaces in their slab's thickness and in how fully they're ended. The methods beyond DFT are single points on r²SCAN+rVV10's structures. The RPA takes the whole slab and PBEsol's orbitals, and rSE adds renormalised single excitations. A CCSD(T)-corrected value is RPA+rSE's on the slab, or failing that r²SCAN+rVV10's, plus CCSD(T)'s difference from it on a capped cluster."], "members": [{"member": "BCl3", "note": "0.8 per nm²; B bonded to the surface's O at 1.52 Å, hydrogen-bonded; counted from a metastable form of the clean slab; the search also met a lower product of a reaction, at -1.30 eV in r²SCAN+rVV10; in r²SCAN+rVV10 its class is unchecked against measurements; in CCSD(T) its class is unchecked against measurements", "CCSD(T)-corrected": -1.09, "RPA+rSE": -1.08, "RPA": -0.93, "r²SCAN+rVV10": -1.06, "rev-vdW-DF2": -1.0, "RPBE-D3": -0.78, "HSE06-D3": -1.14, "ωB97M-V": -1.2}, {"member": "AlCl3", "note": "0.8 per nm²; Al bonded to the surface's O at 1.84 Å, hydrogen-bonded; counted from a metastable form of the clean slab; counted from the monomer, though its vapour can be largely dimers; in r²SCAN+rVV10 its class is unchecked against measurements; in CCSD(T) its class is unchecked against measurements", "CCSD(T)-corrected": -1.98, "RPA+rSE": -1.98, "RPA": -1.81, "r²SCAN+rVV10": -2.0, "rev-vdW-DF2": -1.84, "RPBE-D3": -1.67, "HSE06-D3": -2.07, "ωB97M-V": -2.06}], "agreement": {"margin": 0.05, "all methods": {"on_each_member's_sign": {"agree": 2, "disagree": 0}, "on_each_pair's_order": {"agree": 1, "disagree": 0}}, "RPA+rSE against CCSD(T)-corrected": {"on_each_member's_sign": {"agree": 2, "disagree": 0}, "on_each_pair's_order": {"agree": 1, "disagree": 0}, "mean_difference": 0.005, "mean_absolute_difference_as_percent_of_the_mean_size": 0.3, "mean_absolute_difference_in_changes_between_members_as_percent_of_their_mean_size": 1.1}, "RPA against CCSD(T)-corrected": {"on_each_member's_sign": {"agree": 2, "disagree": 0}, "on_each_pair's_order": {"agree": 1, "disagree": 0}, "mean_difference": 0.165, "mean_absolute_difference_as_percent_of_the_mean_size": 10.7, "mean_absolute_difference_in_changes_between_members_as_percent_of_their_mean_size": 1.1}, "r²SCAN+rVV10 against CCSD(T)-corrected": {"on_each_member's_sign": {"agree": 2, "disagree": 0}, "on_each_pair's_order": {"agree": 1, "disagree": 0}, "mean_difference": 0.005, "mean_absolute_difference_as_percent_of_the_mean_size": 1.6, "mean_absolute_difference_in_changes_between_members_as_percent_of_their_mean_size": 5.6}, "rev-vdW-DF2 against CCSD(T)-corrected": {"on_each_member's_sign": {"agree": 2, "disagree": 0}, "on_each_pair's_order": {"agree": 1, "disagree": 0}, "mean_difference": 0.115, "mean_absolute_difference_as_percent_of_the_mean_size": 7.5, "mean_absolute_difference_in_changes_between_members_as_percent_of_their_mean_size": 5.6}, "RPBE-D3 against CCSD(T)-corrected": {"on_each_member's_sign": {"agree": 2, "disagree": 0}, "on_each_pair's_order": {"agree": 1, "disagree": 0}, "mean_difference": 0.31, "mean_absolute_difference_as_percent_of_the_mean_size": 20.2, "mean_absolute_difference_in_changes_between_members_as_percent_of_their_mean_size": 0.0}, "HSE06-D3 against CCSD(T)-corrected": {"on_each_member's_sign": {"agree": 2, "disagree": 0}, "on_each_pair's_order": {"agree": 1, "disagree": 0}, "mean_difference": -0.07, "mean_absolute_difference_as_percent_of_the_mean_size": 4.6, "mean_absolute_difference_in_changes_between_members_as_percent_of_their_mean_size": 4.5}, "ωB97M-V against CCSD(T)-corrected": {"on_each_member's_sign": {"agree": 2, "disagree": 0}, "on_each_pair's_order": {"agree": 1, "disagree": 0}, "mean_difference": -0.095, "mean_absolute_difference_as_percent_of_the_mean_size": 6.2, "mean_absolute_difference_in_changes_between_members_as_percent_of_their_mean_size": 3.4}}}]}